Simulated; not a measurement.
{"material": "R-3m Al₄C₃(0001) on I4₁/amd ZrSiO₄(100)", "family": "junctions of semiconductors and insulators", "design": {"substrate": "ZrSiO4", "film": "Al4C3", "fit": 1}, "method": "One abrupt interface between two stoichiometric slabs in vacuum, at 0 K, with the film strained to the substrate. Indices are on the axes of each space group's standard setting. Each crystal was relaxed beforehand in r²SCAN+rVV10 in VASP. The learned potential PET-MAD ranked its faces and endings, and with D3 chose the arrangement, and but for magnetic metals and some other magnets set the film's thinning and inner displacements and each slab's far face, which DFT holds as they are. r²SCAN+rVV10 in our DFT code (PAW, 480 eV, dipole correction) relaxed up to 6 Å on each side of the interface, and the same atoms of each slab alone, for up to three pairs of endings. The values are those of the pair with the highest work of separation less the cost of its two cuts, which is the potential's less what the bare slabs gain in DFT. Band edges are those of the unstrained bulk crystals in HSE06, plus any spin–orbit shift from r²SCAN in VASP, lined up by the atoms' potentials in each slab's middle, and followed to the interface along any field there.", "check_against_measurements": {"summary": "The valence offsets were compared with published measurements on 103 pairs, whatever face was measured, and the conduction offsets on 40, many of them derived from measured gaps. They were 0.91 and 0.93 eV off (root mean square). Half of the valence offsets were within 0.38 eV, but 19 missed by over 1 eV, and the worst by 3.9 eV. Sorted afterwards, those with a face that is said to be made neutral by a partly filled plane, or with a warning of a field, did no better than predicting no change, and those with a gap of over 6 eV were about 1.2 eV off. The work and the dipole are unchecked. About a fifth of the library was added after this comparison: most of its magnets, ordered alloys and semimetals, every crystal of over 24 atoms, and those with Pr, Nd or a noble gas.", "properties": {"valence offset": {"bar": "missed, with a mean error in a change of 0.92 eV, against a bar of 0.35 and 1.76 for predicting no change", "least_change_taken_as_resolved": "0.95 eV"}, "conduction offset": {"bar": "missed, with a mean error in a change of 0.70 eV, against a bar of 0.35 and 1.42 for predicting no change", "least_change_taken_as_resolved": "0.95 eV"}}}, "known_limit": "Our DFT code often warns that a k-mesh, which is shifted off Γ, lacks the crystal's symmetry. For 107 bulk crystals with that warning, the HSE06 gaps were within 0.1 eV of VASP's. Its effect on the slabs is untested.", "warnings": ["Nothing tests how far the two crystals would react in time, or whether this interface could be grown. Other faces, endings or oxygen contents can give very different values."], "substrate": {"formula": "ZrSiO4", "space_group": "I4_1/amd", "lattice_lengths_A": [6.605, 6.605, 5.99], "face": "(100)", "cells_in_the_ending": 1, "outer_planes_before_relaxing": "O₂, Zr₂Si₂O₄ at 1.2 Å, O₂ at 2.4 Å", "on_the_relaxed_bare_face": "each element's outermost atom lies at a depth of 0.0 Å for O, 1.1 Å for Si and 1.2 Å for Zr", "hse06_gap_eV": 6.49, "r2scan_rvv10_gap_without_spin_orbit_coupling_eV": 5.27, "spin_orbit_coupling_included": true, "bare_ionisation_energy_eV": 9.0, "bare_electron_affinity_eV": 2.51}, "film": {"formula": "Al4C3", "space_group": "R-3m", "lattice_lengths_A": [3.33, 3.33, 24.898], "face": "(0001)", "cells_in_the_ending": 1, "outer_planes_before_relaxing": "Al, C at 0.3 Å, Al at 2.2 Å", "on_the_relaxed_bare_face": "each element's outermost atom lies at a depth of 0.0 Å for Al and 0.2 Å for C", "note": "The lattice lengths are the unstrained crystal's, and the bare levels the strained film's.", "hse06_gap_eV": 2.14, "r2scan_rvv10_gap_without_spin_orbit_coupling_eV": 1.67, "spin_orbit_coupling_included": false, "bare_ionisation_energy_eV": 4.9, "bare_electron_affinity_eV": 2.76}, "fit": "4 cells of Al₄C₃(0001) on 1 of ZrSiO₄(100), with [10-10] along [001], in 39.6 Å² and 156 atoms; the film is strained by +3.8% and −0.8% in the plane and −0.2% along its normal", "values": {"valence_offset_eV": 4.32, "conduction_offset_eV": -0.02, "work_of_separation_J_per_m2": 1.02, "shortest_distance_across_A": 1.88, "interface_dipole_eV": 0.22, "alignment": "between types I and II, as the two conduction edges are nearly level"}, "standard_errors": {}, "definitions": {"valence_offset_eV": "The film's valence edge less the substrate's.", "conduction_offset_eV": "The film's conduction edge less the substrate's.", "work_of_separation_J_per_m2": "The energy to part the interface into two relaxed slabs, with the film still strained.", "shortest_distance_across_A": "The shortest distance between an atom of the substrate and one of the film.", "interface_dipole_eV": "How far joining raises the film's levels against the substrate's, from where a common vacuum level puts them."}, "search": ["the learned potential PET-MAD, with D3's dispersion, relaxed 32 placings, and has a work of separation of 1.23 J/m² for this one", "ZrSiO₄ ends, before relaxing and in one cell of its face, in O₂, Zr₂Si₂O₄ at 1.2 Å, O₂ at 2.4 Å", "Al₄C₃ ends, before relaxing and in one cell of its face, in Al, C at 0.3 Å, Al at 2.2 Å"], "other_endings": [], "bonding": "shortest distance across 1.88 Å (Al–O, the film's atom first); contacts within 1.17 times their covalent radii and 0.7 Å of both atoms' shortest: Al–O 5.1 per nm² at 1.88–1.91 Å", "structure": {"cell_A": [[5.99, 0.0, 0.0], [0.0, 6.605, 0.0], [0.0, 0.0, 57.6]], "symbols": "O O Zr Zr Si Si O O O O O O O O Zr Zr Si Si O O O O O O O O Zr Zr Si Si O O O O O O O O Zr Zr Si Si O O O O O O O O Zr Zr Si Si O O O O O O O O Zr Zr Si Si O O O O O O Al C Al C Al C Al Al C Al C Al C Al Al C Al C Al C Al Al C Al C Al C Al Al C Al C Al C Al Al C Al C Al C Al Al C Al C Al C Al Al C Al C Al C Al Al C Al C Al C Al Al C Al C Al C Al Al C Al C Al C Al Al C Al C Al C Al", "substrate_atoms": 72, "positions_from_the_learned_potential_A": [[4.75, 3.3, 6.93], [5.73, 6.6, 6.93], [1.43, 6.6, 8.15], [3.07, 3.3, 8.15], [5.96, 3.3, 7.99], [4.52, 6.6, 7.99], [1.11, 2.11, 7.98], [3.39, 1.19, 7.98], [1.11, 4.49, 7.98], [3.39, 5.41, 7.98], [5.5, 6.6, 9.34], [4.98, 3.3, 9.34], [1.9, 6.6, 10.19], [2.59, 3.3, 10.19], [4.51, 3.3, 11.4], [5.97, 6.61, 11.4], [2.99, 6.6, 11.41], [1.51, 3.3, 11.41], [4.06, 5.38, 11.41], [0.44, 4.52, 11.41], [4.06, 1.22, 11.41], [0.44, 2.08, 11.41], [2.57, 3.3, 12.63], [1.92, 0.0, 12.63], [4.92, 3.3, 13.49], [5.57, 0.0, 13.49], [1.5, 0.0, 14.71], [2.99, 3.3, 14.71], [0.0, 3.3, 14.71], [4.49, 0.0, 14.71], [1.07, 2.08, 14.71], [3.42, 1.22, 14.71], [1.07, 4.52, 14.71], [3.42, 5.39, 14.71], [5.57, 0.0, 15.93], [4.92, 3.3, 15.93], [1.92, 0.0, 16.8], [2.57, 3.3, 16.8], [4.49, 3.3, 18.01], [0.0, 0.0, 18.01], [2.99, 0.0, 18.01], [1.5, 3.3, 18.01], [4.07, 5.39, 18.01], [0.42, 4.52, 18.01], [4.07, 1.22, 18.01], [0.42, 2.08, 18.01], [2.57, 3.3, 19.23], [1.92, 0.0, 19.23], [4.92, 3.3, 20.1], [5.57, 0.0, 20.1], [1.5, 0.0, 21.26], [2.99, 3.31, 21.28], [5.98, 3.3, 21.31], [4.49, 0.0, 21.3], [1.06, 2.09, 21.33], [3.43, 1.22, 21.32], [1.06, 4.52, 21.33], [3.43, 5.39, 21.32], [5.57, 0.0, 22.53], [4.91, 3.31, 22.55], [1.93, 6.6, 23.37], [2.54, 3.31, 23.39], [4.47, 3.3, 24.58], [0.03, 0.0, 24.54], [3.01, 0.0, 24.59], [1.49, 3.3, 24.64], [4.11, 5.4, 24.61], [0.39, 4.51, 24.68], [4.1, 1.21, 24.61], [0.39, 2.1, 24.68], [2.62, 3.31, 25.78], [1.93, 0.0, 25.78], [4.31, 0.0, 50.67], [2.35, 0.0, 50.45], [2.33, 0.0, 48.51], [4.36, 0.0, 47.51], [3.4, 1.65, 46.53], [3.38, 1.66, 44.62], [4.42, 0.01, 44.29], [3.37, 1.66, 42.48], [4.41, 0.01, 42.15], [4.37, 0.01, 40.24], [3.4, 1.66, 39.25], [5.42, 1.66, 38.26], [5.38, 1.66, 36.35], [3.42, 1.66, 36.01], [2.38, 3.31, 34.2], [3.41, 1.66, 33.87], [3.41, 1.66, 31.96], [2.44, 0.01, 31.0], [4.41, 0.01, 29.94], [4.42, 0.01, 27.96], [5.51, 4.96, 27.9], [4.31, 3.31, 50.67], [2.35, 3.31, 50.45], [2.33, 3.31, 48.51], [4.36, 3.31, 47.51], [3.4, 4.96, 46.53], [3.38, 4.96, 44.62], [4.42, 3.31, 44.29], [3.37, 4.96, 42.48], [4.41, 3.31, 42.15], [4.37, 3.31, 40.24], [3.4, 4.96, 39.25], [5.42, 4.96, 38.26], [5.38, 4.96, 36.35], [3.42, 4.96, 36.01], [2.38, 0.01, 34.2], [3.41, 4.96, 33.87], [3.41, 4.96, 31.96], [2.45, 3.31, 31.01], [4.43, 3.31, 29.96], [4.45, 3.31, 27.99], [5.51, 1.66, 27.9], [1.32, 1.66, 50.67], [5.34, 1.65, 50.45], [5.33, 1.66, 48.51], [1.37, 1.66, 47.51], [0.41, 3.31, 46.53], [0.39, 3.31, 44.62], [1.42, 1.66, 44.29], [0.38, 3.31, 42.48], [1.41, 1.66, 42.15], [1.37, 1.66, 40.24], [0.4, 3.31, 39.25], [2.42, 3.31, 38.26], [2.39, 3.31, 36.35], [0.42, 3.31, 36.01], [5.37, 4.96, 34.2], [0.41, 3.31, 33.87], [0.38, 3.31, 31.95], [5.4, 1.66, 30.98], [1.51, 1.66, 30.0], [1.45, 1.67, 28.12], [2.37, 0.01, 27.62], [1.32, 4.96, 50.67], [5.34, 4.96, 50.45], [5.33, 4.96, 48.51], [1.37, 4.96, 47.51], [0.41, 0.0, 46.53], [0.39, 0.01, 44.62], [1.42, 4.96, 44.29], [0.38, 0.01, 42.48], [1.41, 4.96, 42.15], [1.37, 4.96, 40.24], [0.4, 0.01, 39.25], [2.42, 0.01, 38.26], [2.39, 0.01, 36.35], [0.42, 0.01, 36.01], [5.37, 1.66, 34.2], [0.41, 0.01, 33.87], [0.37, 0.0, 31.94], [5.4, 4.96, 30.98], [1.51, 4.96, 30.0], [1.45, 4.94, 28.12], [2.46, 3.31, 27.64]], "relaxed_positions_A": [[4.75, 3.3, 6.93], [5.73, 6.6, 6.93], [1.43, 6.6, 8.15], [3.07, 3.3, 8.15], [5.96, 3.3, 7.99], [4.52, 6.6, 7.99], [1.11, 2.11, 7.98], [3.39, 1.19, 7.98], [1.11, 4.49, 7.98], [3.39, 5.41, 7.98], [5.5, 6.6, 9.34], [4.98, 3.3, 9.34], [1.9, 6.6, 10.19], [2.59, 3.3, 10.19], [4.51, 3.3, 11.4], [5.97, 6.61, 11.4], [2.99, 6.6, 11.41], [1.51, 3.3, 11.41], [4.06, 5.38, 11.41], [0.44, 4.52, 11.41], [4.06, 1.22, 11.41], [0.44, 2.08, 11.41], [2.57, 3.3, 12.63], [1.92, 0.0, 12.63], [4.92, 3.3, 13.49], [5.57, 0.0, 13.49], [1.5, 0.0, 14.71], [2.99, 3.3, 14.71], [0.0, 3.3, 14.71], [4.49, 0.0, 14.71], [1.07, 2.08, 14.71], [3.42, 1.22, 14.71], [1.07, 4.52, 14.71], [3.42, 5.39, 14.71], [5.57, 0.0, 15.93], [4.92, 3.3, 15.93], [1.92, 0.0, 16.8], [2.57, 3.3, 16.8], [4.49, 3.3, 18.01], [0.0, 0.0, 18.01], [2.99, 0.0, 18.01], [1.5, 3.3, 18.01], [4.07, 5.39, 18.01], [0.42, 4.52, 18.01], [4.07, 1.22, 18.01], [0.42, 2.08, 18.01], [2.57, 3.3, 19.23], [1.92, 0.0, 19.23], [4.92, 3.3, 20.1], [5.57, 0.0, 20.1], [1.5, 0.0, 21.3], [2.98, 3.3, 21.32], [5.97, 3.3, 21.33], [4.49, 0.0, 21.32], [1.06, 2.08, 21.32], [3.42, 1.22, 21.31], [1.06, 4.52, 21.32], [3.42, 5.39, 21.31], [5.58, 0.0, 22.53], [4.9, 3.3, 22.56], [1.93, 6.61, 23.35], [2.51, 3.3, 23.38], [4.45, 3.3, 24.66], [0.02, 0.0, 24.59], [3.01, 0.0, 24.58], [1.48, 3.3, 24.64], [4.1, 5.4, 24.58], [0.38, 4.51, 24.7], [4.1, 1.21, 24.58], [0.38, 2.1, 24.7], [2.62, 3.3, 25.76], [1.91, 0.0, 25.74], [4.36, -0.0, 50.59], [2.4, -0.0, 50.37], [2.38, -0.0, 48.43], [4.41, -0.0, 47.43], [3.45, 1.65, 46.46], [3.43, 1.65, 44.54], [4.47, 0.0, 44.21], [3.42, 1.65, 42.4], [4.46, 0.0, 42.07], [4.42, 0.0, 40.16], [3.44, 1.65, 39.17], [5.47, 1.65, 38.18], [5.43, 1.65, 36.27], [3.47, 1.65, 35.93], [2.42, 3.31, 34.12], [3.46, 1.65, 33.79], [3.47, 1.65, 31.89], [2.52, 0.0, 30.91], [4.46, 0.0, 29.85], [4.48, 0.0, 27.84], [5.57, 4.96, 27.84], [4.36, 3.3, 50.59], [2.4, 3.3, 50.37], [2.38, 3.3, 48.43], [4.41, 3.3, 47.43], [3.45, 4.95, 46.46], [3.43, 4.96, 44.54], [4.47, 3.31, 44.21], [3.42, 4.96, 42.4], [4.46, 3.31, 42.07], [4.42, 3.31, 40.16], [3.44, 4.96, 39.17], [5.47, 4.96, 38.18], [5.43, 4.96, 36.27], [3.47, 4.96, 35.93], [2.42, 0.0, 34.12], [3.46, 4.96, 33.79], [3.47, 4.96, 31.89], [2.52, 3.31, 30.91], [4.48, 3.31, 29.86], [4.51, 3.31, 27.87], [5.57, 1.66, 27.84], [1.37, 1.65, 50.59], [5.39, 1.65, 50.37], [5.38, 1.65, 48.43], [1.42, 1.65, 47.43], [0.46, 3.3, 46.46], [0.44, 3.31, 44.54], [1.47, 1.65, 44.21], [0.43, 3.31, 42.4], [1.46, 1.65, 42.07], [1.42, 1.65, 40.16], [0.45, 3.31, 39.17], [2.47, 3.31, 38.18], [2.44, 3.31, 36.27], [0.47, 3.31, 35.93], [5.42, 4.96, 34.12], [0.46, 3.31, 33.79], [0.41, 3.31, 31.87], [5.44, 1.65, 30.88], [1.57, 1.66, 29.94], [1.5, 1.67, 28.06], [2.41, 0.0, 27.59], [1.37, 4.95, 50.59], [5.39, 4.95, 50.37], [5.38, 4.95, 48.43], [1.42, 4.95, 47.43], [0.46, -0.0, 46.46], [0.44, 0.0, 44.54], [1.47, 4.96, 44.21], [0.43, 0.0, 42.4], [1.46, 4.96, 42.07], [1.42, 4.96, 40.16], [0.45, 0.0, 39.17], [2.47, 0.0, 38.18], [2.44, 0.0, 36.27], [0.47, 0.0, 35.93], [5.42, 1.65, 34.12], [0.46, 0.0, 33.79], [0.4, 0.0, 31.87], [5.44, 4.96, 30.88], [1.57, 4.95, 29.94], [1.5, 4.94, 28.06], [2.49, 3.31, 27.63]], "largest_force_eV_per_A": 0.072}, "run_times": ["structure search with the learned potential PET-MAD and D3 (156 atoms): 333 s on 16 vCPUs (AMD EPYC).", "r²SCAN+rVV10 potentials and edges of a bulk crystal in our DFT code, 2 runs (7 to 12 atoms): 5 s each on 16 vCPUs (AMD EPYC).", "HSE06 band edges of a bulk crystal in our DFT code, 2 runs (7 to 12 atoms): 9 to 17 s each on 16 vCPUs (AMD EPYC).", "r²SCAN+rVV10 relaxation of a slab in our DFT code, 3 runs (72 to 156 atoms): 99 to 1,463 s each on 16 vCPUs (AMD EPYC, Intel Xeon).", "r²SCAN+rVV10 single point of a slab in our DFT code, 3 runs (72 to 156 atoms): 41 to 265 s each on 16 vCPUs (Intel Xeon)."]}